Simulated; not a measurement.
{"material": "4H SiC(11-20) on C2/c BiO₂(100)", "family": "junctions of semiconductors and insulators", "design": {"substrate": "BiO2", "film": "SiC 4H", "fit": 1}, "method": "One abrupt interface between two stoichiometric slabs in vacuum, at 0 K, with the film strained to the substrate. Indices are on the axes of each space group's standard setting. Each crystal was relaxed beforehand in r²SCAN+rVV10 in VASP. The learned potential PET-MAD ranked its faces and endings, and with D3 chose the arrangement, and but for magnetic metals and some other magnets set the film's thinning and inner displacements and each slab's far face, which DFT holds as they are. r²SCAN+rVV10 in our DFT code (PAW, 480 eV, dipole correction) relaxed up to 6 Å on each side of the interface, and the same atoms of each slab alone, for up to three pairs of endings. The values are those of the pair with the highest work of separation less the cost of its two cuts, which is the potential's less what the bare slabs gain in DFT. Band edges are those of the unstrained bulk crystals in HSE06, plus any spin–orbit shift from r²SCAN in VASP, lined up by the atoms' potentials in each slab's middle, and followed to the interface along any field there.", "check_against_measurements": {"summary": "The valence offsets were compared with published measurements on 103 pairs, whatever face was measured, and the conduction offsets on 40, many of them derived from measured gaps. They were 0.91 and 0.93 eV off (root mean square). Half of the valence offsets were within 0.38 eV, but 19 missed by over 1 eV, and the worst by 3.9 eV. Sorted afterwards, those with a face that is said to be made neutral by a partly filled plane, or with a warning of a field, did no better than predicting no change, and those with a gap of over 6 eV were about 1.2 eV off. The work and the dipole are unchecked. About a fifth of the library was added after this comparison: most of its magnets, ordered alloys and semimetals, every crystal of over 24 atoms, and those with Pr, Nd or a noble gas.", "properties": {"valence offset": {"bar": "missed, with a mean error in a change of 0.92 eV, against a bar of 0.35 and 1.76 for predicting no change", "least_change_taken_as_resolved": "0.95 eV"}, "conduction offset": {"bar": "missed, with a mean error in a change of 0.70 eV, against a bar of 0.35 and 1.42 for predicting no change", "least_change_taken_as_resolved": "0.95 eV"}}}, "known_limit": "Our DFT code often warns that a k-mesh, which is shifted off Γ, lacks the crystal's symmetry. For 107 bulk crystals with that warning, the HSE06 gaps were within 0.1 eV of VASP's. Its effect on the slabs is untested.", "warnings": ["Nothing tests how far the two crystals would react in time, or whether this interface could be grown. Other faces, endings or oxygen contents can give very different values."], "caution": "Some of these results are doubtful; see the notes after them.", "substrate": {"formula": "BiO2", "space_group": "C2/c", "lattice_lengths_A": [12.357, 5.165, 5.562], "face": "(100)", "cells_in_the_ending": 1, "outer_planes_before_relaxing": "Bi, O₂ at 1.1 Å, O₂ at 2.1 Å, Bi₂ at 2.9 Å (the cut goes through a plane of Bi₂, and leaves it partly filled, with Bi)", "on_the_relaxed_bare_face": "each element's outermost atom lies at a depth of 0.0 Å for Bi and 0.5 Å for O", "hse06_gap_eV": 2.31, "r2scan_rvv10_gap_without_spin_orbit_coupling_eV": 1.63, "spin_orbit_coupling_included": true, "bare_ionisation_energy_eV": 6.28, "bare_electron_affinity_eV": 3.97}, "film": {"formula": "SiC", "space_group": "P6_3mc (4H)", "lattice_lengths_A": [3.074, 3.074, 10.063], "face": "(11-20)", "cells_in_the_ending": 1, "outer_planes_before_relaxing": "Si₄C₄, Si₄C₄ at 1.5 Å", "on_the_relaxed_bare_face": "each element's outermost atom lies at a depth of 0.0 Å for C and 0.2 Å for Si", "note": "The lattice lengths are the unstrained crystal's, and the bare levels the strained film's.", "hse06_gap_eV": 3.14, "r2scan_rvv10_gap_without_spin_orbit_coupling_eV": 2.57, "spin_orbit_coupling_included": false, "bare_ionisation_energy_eV": 6.87, "bare_electron_affinity_eV": 3.73}, "fit": "1 cell of SiC(11-20) on 2 of BiO₂(100), with [1-100] along [001], in 57.5 Å² and 192 atoms; the film is strained by +4.5% and +2.7% in the plane and −1.1% along its normal", "values": {"valence_offset_eV": 0.06, "conduction_offset_eV": 0.89, "work_of_separation_J_per_m2": 2.41, "shortest_distance_across_A": 1.62, "interface_dipole_eV": 0.64, "alignment": "between types I and II, as the two valence edges are nearly level"}, "standard_errors": {}, "definitions": {"valence_offset_eV": "The film's valence edge less the substrate's.", "conduction_offset_eV": "The film's conduction edge less the substrate's.", "work_of_separation_J_per_m2": "The energy to part the interface into two relaxed slabs, with the film still strained.", "shortest_distance_across_A": "The shortest distance between an atom of the substrate and one of the film.", "interface_dipole_eV": "How far joining raises the film's levels against the substrate's, from where a common vacuum level puts them."}, "search": ["the learned potential PET-MAD, with D3's dispersion, relaxed 32 placings, and has a work of separation of 2.59 J/m² for this one", "BiO₂ ends, before relaxing and in one cell of its face, in Bi, O₂ at 1.1 Å, O₂ at 2.1 Å, Bi₂ at 2.9 Å (the cut goes through a plane of Bi₂, and leaves it partly filled, with Bi)", "SiC ends, before relaxing and in one cell of its face, in Si₄C₄, Si₄C₄ at 1.5 Å"], "other_endings": [], "bonding": "shortest distance across 1.62 Å (Si–O, the film's atom first); contacts within 1.17 times their covalent radii and 0.7 Å of both atoms' shortest: Si–O 5.2 per nm² at 1.62–1.63 Å, C–Bi 1.7 per nm² at 2.32 Å", "structure": {"cell_A": [[0.0, 5.562, 0.0], [-10.33, 0.0, 0.0], [0.0, 0.0, 56.0]], "symbols": "Bi O O O O Bi Bi O O O O Bi Bi O O O O Bi Bi O O O O Bi Bi O O O O Bi Bi O O O O Bi Bi O O O O Bi Bi O O O O Bi Bi O O O O Bi Bi O O O O Bi Bi O O O O Bi Bi O O O O Bi Bi O O O O Bi Bi O O O O Bi Bi O O O O Bi Bi O O O O Bi Si Si Si Si C C C C Si Si Si Si C C C C Si Si Si Si C C C C Si Si Si Si C C C C Si Si Si Si C C C C Si Si Si Si C C C C Si Si Si Si C C C C Si Si Si Si C C C C Si Si Si Si C C C C Si Si Si Si C C C C Si Si Si Si C C C C Si Si Si Si C C C C", "substrate_atoms": 96, "positions_from_the_learned_potential_A": [[-1.47, 1.94, 7.43], [-0.53, 3.8, 7.9], [-4.76, 1.13, 7.96], [-2.16, 0.51, 9.04], [-2.81, 3.05, 8.93], [-1.23, 4.29, 9.76], [-3.93, 1.48, 9.81], [-0.32, 2.61, 10.69], [-4.78, 5.33, 10.65], [-2.14, 4.74, 11.56], [-3.04, 1.96, 11.62], [-3.8, 3.85, 12.7], [-1.36, 1.07, 12.7], [-3.02, 0.16, 13.79], [-2.14, 2.94, 13.79], [-4.83, 2.33, 14.77], [-0.33, 5.12, 14.77], [-3.87, 0.66, 15.63], [-1.29, 3.44, 15.63], [-2.92, 4.54, 16.49], [-2.25, 1.76, 16.49], [-4.73, 1.15, 17.46], [-0.44, 3.93, 17.46], [-1.22, 0.25, 18.56], [-3.95, 3.03, 18.56], [-0.44, 2.13, 19.65], [-4.73, 4.91, 19.65], [-2.25, 4.3, 20.63], [-2.92, 1.52, 20.63], [-1.29, 2.62, 21.49], [-3.87, 5.4, 21.49], [-0.33, 0.94, 22.35], [-4.83, 3.72, 22.35], [-2.14, 3.11, 23.32], [-3.02, 0.33, 23.32], [-3.8, 2.21, 24.42], [-1.36, 4.99, 24.42], [-2.94, 4.02, 25.5], [-2.47, 1.11, 25.77], [-5.09, 1.45, 27.89], [-0.37, 3.5, 26.21], [-3.5, 4.8, 27.37], [-1.12, 1.9, 27.24], [-2.69, 2.93, 28.17], [-1.55, 0.15, 28.21], [-3.73, 3.98, 30.43], [-10.27, 2.53, 28.95], [-4.0, 1.94, 29.71], [-6.63, 1.94, 7.43], [-5.7, 3.8, 7.9], [-9.93, 1.13, 7.96], [-7.32, 0.51, 9.04], [-7.97, 3.05, 8.93], [-6.4, 4.29, 9.76], [-9.1, 1.48, 9.81], [-5.49, 2.61, 10.69], [-9.95, 5.33, 10.65], [-7.3, 4.74, 11.56], [-8.21, 1.96, 11.62], [-8.97, 3.85, 12.7], [-6.53, 1.07, 12.7], [-8.19, 0.16, 13.79], [-7.31, 2.94, 13.79], [-10.0, 2.33, 14.77], [-5.5, 5.12, 14.77], [-9.04, 0.66, 15.63], [-6.46, 3.44, 15.63], [-8.08, 4.54, 16.49], [-7.41, 1.76, 16.49], [-9.89, 1.15, 17.46], [-5.6, 3.93, 17.46], [-6.38, 0.25, 18.56], [-9.11, 3.03, 18.56], [-5.6, 2.13, 19.65], [-9.89, 4.91, 19.65], [-7.41, 4.3, 20.63], [-8.08, 1.52, 20.63], [-6.46, 2.62, 21.49], [-9.04, 5.4, 21.49], [-5.5, 0.94, 22.35], [-10.0, 3.72, 22.35], [-7.31, 3.11, 23.32], [-8.19, 0.33, 23.32], [-8.97, 2.21, 24.42], [-6.53, 4.99, 24.42], [-8.03, 3.91, 25.9], [-7.17, 1.32, 25.47], [-9.99, 0.79, 26.14], [-5.37, 3.79, 26.26], [-9.38, 4.76, 27.56], [-6.68, 2.47, 27.1], [-7.51, 3.56, 28.67], [-7.88, 0.99, 28.14], [-8.79, 5.5, 30.5], [-6.15, 2.1, 30.63], [-8.47, 1.98, 29.83], [-4.1, 2.05, 48.35], [-9.27, 1.74, 48.36], [-6.67, 0.31, 48.32], [-1.5, 3.49, 48.32], [-5.85, 1.87, 48.57], [-0.68, 1.93, 48.57], [-8.42, 0.18, 48.48], [-3.25, 3.62, 48.47], [-3.98, 4.66, 47.13], [-9.14, 4.69, 47.14], [-6.56, 2.87, 47.17], [-1.4, 0.93, 47.16], [-5.89, 4.67, 47.14], [-0.73, 4.69, 47.14], [-8.48, 2.9, 47.14], [-3.32, 0.9, 47.13], [-3.99, 1.89, 45.56], [-9.15, 1.91, 45.57], [-6.57, 0.07, 45.56], [-1.41, 3.73, 45.56], [-5.93, 1.91, 45.59], [-0.76, 1.89, 45.59], [-8.52, 0.07, 45.57], [-3.35, 3.73, 45.57], [-3.99, 4.66, 44.06], [-9.16, 4.7, 44.06], [-6.57, 2.85, 44.06], [-1.41, 0.95, 44.06], [-5.92, 4.68, 44.06], [-0.76, 4.68, 44.06], [-8.51, 2.87, 44.06], [-3.34, 0.93, 44.07], [-3.99, 1.88, 42.54], [-9.16, 1.91, 42.54], [-6.58, 0.07, 42.54], [-1.41, 3.73, 42.54], [-5.92, 1.9, 42.54], [-0.76, 1.9, 42.54], [-8.52, 0.08, 42.54], [-3.35, 3.71, 42.54], [-3.99, 4.66, 41.02], [-9.16, 4.69, 41.02], [-6.58, 2.85, 41.02], [-1.41, 0.95, 41.02], [-5.92, 4.68, 41.02], [-0.76, 4.68, 41.02], [-8.52, 2.86, 41.02], [-3.35, 0.93, 41.02], [-3.99, 1.88, 39.5], [-9.16, 1.91, 39.5], [-6.58, 0.07, 39.5], [-1.41, 3.73, 39.5], [-5.92, 1.9, 39.5], [-0.76, 1.9, 39.5], [-8.52, 0.08, 39.5], [-3.35, 3.71, 39.5], [-3.99, 4.66, 37.98], [-9.16, 4.69, 37.98], [-6.58, 2.85, 37.98], [-1.41, 0.95, 37.98], [-5.92, 4.68, 37.98], [-0.76, 4.68, 37.98], [-8.52, 2.86, 37.98], [-3.35, 0.93, 37.98], [-3.99, 1.88, 36.46], [-9.15, 1.92, 36.44], [-6.58, 0.07, 36.46], [-1.41, 3.73, 36.46], [-5.93, 1.9, 36.47], [-0.76, 1.9, 36.46], [-8.52, 0.08, 36.46], [-3.35, 3.71, 36.46], [-3.99, 4.64, 34.92], [-9.16, 4.71, 34.92], [-6.57, 2.86, 34.95], [-1.41, 0.93, 34.96], [-5.92, 4.68, 34.97], [-0.77, 4.66, 34.95], [-8.52, 2.87, 34.92], [-3.35, 0.92, 34.97], [-3.99, 1.87, 33.42], [-9.16, 1.91, 33.37], [-6.59, 0.11, 33.42], [-1.43, 3.7, 33.37], [-5.91, 1.9, 33.46], [-0.75, 1.9, 33.39], [-8.51, 0.11, 33.4], [-3.34, 3.67, 33.41], [-4.05, 4.66, 31.87], [-9.21, 4.73, 31.86], [-6.53, 2.92, 31.98], [-1.52, 0.69, 32.19], [-5.84, 4.6, 32.17], [-0.69, 4.71, 32.05], [-8.45, 2.97, 31.97], [-3.3, 0.81, 32.06]], "relaxed_positions_A": [[-1.47, 1.94, 7.43], [-0.53, 3.8, 7.9], [-4.76, 1.13, 7.96], [-2.16, 0.51, 9.04], [-2.81, 3.05, 8.93], [-1.23, 4.29, 9.76], [-3.93, 1.48, 9.81], [-0.32, 2.61, 10.69], [-4.78, 5.33, 10.65], [-2.14, 4.74, 11.56], [-3.04, 1.96, 11.62], [-3.8, 3.85, 12.7], [-1.36, 1.07, 12.7], [-3.02, 0.16, 13.79], [-2.14, 2.94, 13.79], [-4.83, 2.33, 14.77], [-0.33, 5.12, 14.77], [-3.87, 0.66, 15.63], [-1.29, 3.44, 15.63], [-2.92, 4.54, 16.49], [-2.25, 1.76, 16.49], [-4.73, 1.15, 17.46], [-0.44, 3.93, 17.46], [-1.22, 0.25, 18.56], [-3.95, 3.03, 18.56], [-0.44, 2.13, 19.65], [-4.73, 4.91, 19.65], [-2.25, 4.3, 20.63], [-2.92, 1.52, 20.63], [-1.29, 2.62, 21.49], [-3.87, 5.4, 21.49], [-0.33, 0.94, 22.35], [-4.83, 3.72, 22.35], [-2.14, 3.11, 23.32], [-3.02, 0.33, 23.32], [-3.8, 2.21, 24.42], [-1.36, 4.99, 24.42], [-2.94, 4.03, 25.49], [-2.46, 1.12, 25.76], [-5.07, 1.48, 27.88], [-0.36, 3.48, 26.21], [-3.5, 4.79, 27.36], [-1.11, 1.89, 27.25], [-2.68, 2.94, 28.17], [-1.57, 0.14, 28.21], [-3.79, 3.99, 30.39], [-10.26, 2.51, 28.96], [-3.98, 1.94, 29.68], [-6.63, 1.94, 7.43], [-5.7, 3.8, 7.9], [-9.93, 1.13, 7.96], [-7.32, 0.51, 9.04], [-7.97, 3.05, 8.93], [-6.4, 4.29, 9.76], [-9.1, 1.48, 9.81], [-5.49, 2.61, 10.69], [-9.95, 5.33, 10.65], [-7.3, 4.74, 11.56], [-8.21, 1.96, 11.62], [-8.97, 3.85, 12.7], [-6.53, 1.07, 12.7], [-8.19, 0.16, 13.79], [-7.31, 2.94, 13.79], [-10.0, 2.33, 14.77], [-5.5, 5.12, 14.77], [-9.04, 0.66, 15.63], [-6.46, 3.44, 15.63], [-8.08, 4.54, 16.49], [-7.41, 1.76, 16.49], [-9.89, 1.15, 17.46], [-5.6, 3.93, 17.46], [-6.38, 0.25, 18.56], [-9.11, 3.03, 18.56], [-5.6, 2.13, 19.65], [-9.89, 4.91, 19.65], [-7.41, 4.3, 20.63], [-8.08, 1.52, 20.63], [-6.46, 2.62, 21.49], [-9.04, 5.4, 21.49], [-5.5, 0.94, 22.35], [-10.0, 3.72, 22.35], [-7.31, 3.11, 23.32], [-8.19, 0.33, 23.32], [-8.97, 2.21, 24.42], [-6.53, 4.99, 24.42], [-8.03, 3.93, 25.89], [-7.17, 1.33, 25.46], [-10.0, 0.78, 26.13], [-5.36, 3.77, 26.23], [-9.38, 4.76, 27.55], [-6.68, 2.48, 27.1], [-7.5, 3.57, 28.68], [-7.87, 0.99, 28.13], [-8.77, 5.51, 30.5], [-6.13, 2.06, 30.61], [-8.46, 1.99, 29.82], [-4.11, 2.03, 48.35], [-9.27, 1.72, 48.35], [-6.67, 0.29, 48.32], [-1.51, 3.47, 48.32], [-5.85, 1.85, 48.57], [-0.69, 1.91, 48.56], [-8.42, 0.16, 48.48], [-3.26, 3.6, 48.47], [-3.98, 4.65, 47.13], [-9.15, 4.68, 47.14], [-6.57, 2.85, 47.16], [-1.4, 0.91, 47.16], [-5.9, 4.65, 47.13], [-0.74, 4.68, 47.13], [-8.49, 2.88, 47.13], [-3.32, 0.88, 47.13], [-4.0, 1.87, 45.56], [-9.16, 1.89, 45.56], [-6.58, 0.06, 45.56], [-1.42, 3.71, 45.56], [-5.94, 1.89, 45.58], [-0.76, 1.87, 45.59], [-8.52, 0.06, 45.57], [-3.36, 3.71, 45.56], [-3.99, 4.65, 44.05], [-9.16, 4.68, 44.05], [-6.58, 2.83, 44.06], [-1.41, 0.93, 44.06], [-5.93, 4.66, 44.06], [-0.76, 4.66, 44.06], [-8.52, 2.85, 44.06], [-3.35, 0.92, 44.06], [-4.0, 1.87, 42.54], [-9.16, 1.9, 42.54], [-6.58, 0.05, 42.54], [-1.42, 3.71, 42.54], [-5.93, 1.88, 42.54], [-0.76, 1.88, 42.54], [-8.52, 0.06, 42.54], [-3.35, 3.7, 42.54], [-4.0, 4.65, 41.02], [-9.16, 4.68, 41.02], [-6.58, 2.83, 41.02], [-1.42, 0.93, 41.02], [-5.93, 4.66, 41.02], [-0.76, 4.66, 41.02], [-8.52, 2.84, 41.02], [-3.35, 0.92, 41.02], [-4.0, 1.87, 39.5], [-9.16, 1.9, 39.5], [-6.58, 0.05, 39.5], [-1.42, 3.71, 39.5], [-5.93, 1.88, 39.5], [-0.76, 1.88, 39.5], [-8.52, 0.06, 39.5], [-3.35, 3.7, 39.5], [-4.0, 4.65, 37.98], [-9.16, 4.68, 37.98], [-6.58, 2.83, 37.98], [-1.42, 0.93, 37.98], [-5.93, 4.66, 37.98], [-0.76, 4.66, 37.98], [-8.52, 2.84, 37.98], [-3.35, 0.92, 37.98], [-4.0, 1.86, 36.46], [-9.16, 1.9, 36.44], [-6.58, 0.06, 36.46], [-1.42, 3.71, 36.45], [-5.94, 1.88, 36.47], [-0.76, 1.88, 36.45], [-8.52, 0.06, 36.45], [-3.35, 3.69, 36.45], [-3.99, 4.63, 34.91], [-9.17, 4.69, 34.91], [-6.58, 2.84, 34.94], [-1.42, 0.91, 34.94], [-5.92, 4.66, 34.96], [-0.77, 4.64, 34.93], [-8.52, 2.86, 34.9], [-3.35, 0.91, 34.95], [-4.0, 1.85, 33.41], [-9.16, 1.9, 33.36], [-6.61, 0.1, 33.42], [-1.43, 3.69, 33.35], [-5.91, 1.88, 33.46], [-0.74, 1.89, 33.37], [-8.51, 0.09, 33.4], [-3.35, 3.65, 33.39], [-4.02, 4.64, 31.86], [-9.19, 4.73, 31.85], [-6.53, 2.87, 31.96], [-1.51, 0.7, 32.15], [-5.84, 4.57, 32.19], [-0.69, 4.69, 32.01], [-8.44, 2.95, 31.93], [-3.29, 0.78, 32.06]], "largest_force_eV_per_A": 0.049}, "notes_on_the_results": {"warnings": ["BiO₂'s bare levels, and so the dipole, are those of its partly filled plane, and may be far from a real surface's. So may the line-up, where the crystals hardly bond.", "The joined cell has next to no gap in r²SCAN, so the offsets depend on how the states there are filled.", "The joined cell has rearranged, moving an atom of O in BiO₂ by 1.9 Å, and another search could end elsewhere.", "The crystals have begun to react or mix, and the values include that. These atoms have lost at least half of their shortest bonds to their own crystal, and are bonded to the other: 2 O of BiO₂ (from Bi to Si)."]}, "run_times": ["structure search with the learned potential PET-MAD and D3 (192 atoms): 772 s on 16 vCPUs (AMD EPYC).", "r²SCAN+rVV10 potentials and edges of a bulk crystal in our DFT code, 2 runs (8 to 12 atoms): 9 to 20 s each on 16 vCPUs (AMD EPYC).", "HSE06 band edges of a bulk crystal in our DFT code, 2 runs (8 to 12 atoms): 6 to 13 s each on 16 vCPUs (AMD EPYC).", "r²SCAN+rVV10 relaxation of a slab in our DFT code, 3 runs (96 to 192 atoms): 99 to 837 s each on 16 vCPUs (AMD EPYC, Intel Xeon).", "r²SCAN+rVV10 single point of a slab in our DFT code, 3 runs (96 to 192 atoms): 19 to 177 s each on 16 vCPUs (AMD EPYC, Intel Xeon)."]}